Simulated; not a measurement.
{"formula": "La11In6Si4", "space_group": "I4/mmm", "property": "Bader charges", "method": {"name": "r²SCAN, with Bader's analysis of the density", "program": "our DFT code", "known_error": "In our tests on over 100 crystals, our DFT code's and VASP's mean charges of an element differed by 0.01 e in the median, and by about 0.3 e at most, in perchlorates, where our DFT code's match a calculation with all the electrons."}, "notes": ["Sites are numbered by element in the order of the structure's list, and are given only where an element's atoms differ by 0.05 e or more.", "A Bader charge is not an oxidation state: in a salt it's usually smaller, and in an alloy it also counts how the atoms share the space.", "Our own script averages the atoms' charges, and gives any maximum of the density on a bond between two like atoms of a non-metal or metalloid to those atoms.", "Electrons between the atoms, as in an electride, count as an atom's unless the density has a maximum there."], "caution": "The crystal's structure or ground state is in some doubt; see the notes after the results.", "structure": {"cell": {"a": 12.206, "c": 16.927}, "sites": [["La", "4e", 0, 0, 0.3388], ["La", "8h", 0.1659, 0.1659, 0], ["La", "16n", 0, 0.2519, 0.1887], ["La", "16n", 0, 0.3465, 0.4048], ["In", "8h", 0.3724, 0.3724, 0], ["In", "16m", 0.2078, 0.2078, 0.3298], ["Si", "4d", 0, 0.5, 0.25], ["Si", "4e", 0, 0, 0.1255], ["Si", "8i", 0.3435, 0, 0]], "relaxed_in": "r²SCAN", "starting_structure": "a guess, made by putting other elements into another crystal's structure, and relaxing or resizing it with learned potentials"}, "values": {"mean_charges_e": {"La": 1.29, "In": -1.11, "Si": -1.89}, "charges_of_unlike_sites_e": {"La1": 1.31, "La2": 1.36, "La3": 1.34, "La4": 1.21, "In1": -0.78, "In2": -1.28, "Si1": -1.92, "Si2": -2.01, "Si3": -1.82}, "mean_basin_volumes_Å3": {"La": 25.7, "In": 35.0, "Si": 34.6}}, "ground_state": {"method": "r²SCAN", "program": "our DFT code", "energy_above_hull_meV_per_atom": 3, "magnetic_order": "ferromagnetic", "kind_of_order_is_decided_in_this_method": false}, "notes_on_the_results": {"notes": ["The remaining notes are on the crystal's structure and ground state.", "The magnetic order is undecided, since a rougher run with opposed spins, which are slight within the atomic spheres, ended near or below parallel spins and wasn't followed up. DFT often gives a metal weak moments that the real one lacks, so this one's may not be real."]}, "run_times": {"this_property": ["Our DFT code, r²SCAN single point with Bader charges (42 atoms, 75 k-points, spin-polarised): 3.3 min on 16 vCPUs (Intel Xeon)."]}}